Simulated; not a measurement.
{"material": "P-3m1 HfS₂(0001) on Fm-3m Na₂S(111)", "family": "junctions of semiconductors and insulators", "design": {"substrate": "Na2S", "film": "HfS2", "fit": 1}, "method": "One abrupt interface between two stoichiometric slabs in vacuum, at 0 K, with the film strained to the substrate. Indices are on the axes of each space group's standard setting. Each crystal was relaxed beforehand in r²SCAN+rVV10 in VASP. The learned potential PET-MAD ranked its faces and endings, and with D3 chose the arrangement, and but for magnetic metals and some other magnets set the film's thinning and inner displacements and each slab's far face, which DFT holds as they are. r²SCAN+rVV10 in our DFT code (PAW, 480 eV, dipole correction) relaxed up to 6 Å on each side of the interface, and the same atoms of each slab alone, for up to three pairs of endings. The values are those of the pair with the highest work of separation less the cost of its two cuts, which is the potential's less what the bare slabs gain in DFT. Band edges are those of the unstrained bulk crystals in HSE06, plus any spin–orbit shift from r²SCAN in VASP, lined up by the atoms' potentials in each slab's middle, and followed to the interface along any field there.", "check_against_measurements": {"summary": "The valence offsets were compared with published measurements on 103 pairs, whatever face was measured, and the conduction offsets on 40, many of them derived from measured gaps. They were 0.91 and 0.93 eV off (root mean square). Half of the valence offsets were within 0.38 eV, but 19 missed by over 1 eV, and the worst by 3.9 eV. Sorted afterwards, those with a face that is said to be made neutral by a partly filled plane, or with a warning of a field, did no better than predicting no change, and those with a gap of over 6 eV were about 1.2 eV off. The work and the dipole are unchecked. About a fifth of the library was added after this comparison: most of its magnets, ordered alloys and semimetals, every crystal of over 24 atoms, and those with Pr, Nd or a noble gas.", "properties": {"valence offset": {"bar": "missed, with a mean error in a change of 0.92 eV, against a bar of 0.35 and 1.76 for predicting no change", "least_change_taken_as_resolved": "0.95 eV"}, "conduction offset": {"bar": "missed, with a mean error in a change of 0.70 eV, against a bar of 0.35 and 1.42 for predicting no change", "least_change_taken_as_resolved": "0.95 eV"}}}, "known_limit": "Our DFT code often warns that a k-mesh, which is shifted off Γ, lacks the crystal's symmetry. For 107 bulk crystals with that warning, the HSE06 gaps were within 0.1 eV of VASP's. Its effect on the slabs is untested.", "warnings": ["Nothing tests how far the two crystals would react in time, or whether this interface could be grown. Other faces, endings or oxygen contents can give very different values."], "caution": "Some of these results are doubtful; see the notes after them.", "substrate": {"formula": "Na2S", "space_group": "Fm-3m", "lattice_lengths_A": [6.476, 6.476, 6.476], "face": "(111)", "cells_in_the_ending": 1, "outer_planes_before_relaxing": "Na, S at 0.9 Å, Na at 1.9 Å", "on_the_relaxed_bare_face": "each element's outermost atom lies at a depth of 0.0 Å for Na and 0.8 Å for S", "hse06_gap_eV": 3.59, "r2scan_rvv10_gap_without_spin_orbit_coupling_eV": 3.07, "spin_orbit_coupling_included": false, "bare_ionisation_energy_eV": 4.67, "bare_electron_affinity_eV": 1.08}, "film": {"formula": "HfS2", "space_group": "P-3m1", "lattice_lengths_A": [3.63, 3.63, 5.885], "face": "(0001)", "cells_in_the_ending": 1, "outer_planes_before_relaxing": "S, Hf at 1.4 Å, S at 2.9 Å", "on_the_relaxed_bare_face": "each element's outermost atom lies at a depth of 0.0 Å for S and 1.5 Å for Hf", "note": "The lattice lengths are the unstrained crystal's, and the bare levels the strained film's.", "hse06_gap_eV": 1.85, "r2scan_rvv10_gap_without_spin_orbit_coupling_eV": 1.33, "spin_orbit_coupling_included": true, "bare_ionisation_energy_eV": 6.61, "bare_electron_affinity_eV": 4.77}, "fit": "7 cells of HfS₂(0001) on 4 of Na₂S(111), with [41-50] along [10-1], in 72.6 Å² and 144 atoms; the film is strained by −4.6% and −4.6% in the plane and +4.4% along its normal", "values": {"valence_offset_eV": -0.53, "conduction_offset_eV": -2.27, "work_of_separation_J_per_m2": 0.32, "shortest_distance_across_A": 2.79, "interface_dipole_eV": 1.42, "alignment": "staggered (type II), with the lower conduction edge in HfS₂ and the higher valence edge in Na₂S"}, "standard_errors": {}, "definitions": {"valence_offset_eV": "The film's valence edge less the substrate's.", "conduction_offset_eV": "The film's conduction edge less the substrate's.", "work_of_separation_J_per_m2": "The energy to part the interface into two relaxed slabs, with the film still strained.", "shortest_distance_across_A": "The shortest distance between an atom of the substrate and one of the film.", "interface_dipole_eV": "How far joining raises the film's levels against the substrate's, from where a common vacuum level puts them."}, "search": ["the learned potential PET-MAD, with D3's dispersion, relaxed 32 placings, and has a work of separation of 0.58 J/m² for this one", "Na₂S ends, before relaxing and in one cell of its face, in Na, S at 0.9 Å, Na at 1.9 Å", "HfS₂ ends, before relaxing and in one cell of its face, in S, Hf at 1.4 Å, S at 2.9 Å"], "other_endings": [], "bonding": "shortest distance across 2.79 Å (S–Na, the film's atom first); contacts within 1.17 times their covalent radii and 0.7 Å of both atoms' shortest: S–Na 6.9 per nm² at 2.79–3.14 Å", "structure": {"cell_A": [[9.158, 0.0, 0.0], [-4.579, 7.931, 0.0], [0.0, 0.0, 53.76]], "symbols": "Na S Na Na S Na Na S Na Na S Na Na S Na Na S Na Na S Na Na S Na Na S Na Na S Na Na S Na Na S Na Na S Na Na S Na Na S Na Na S Na Na S Na Na S Na Na S Na Na S Na S Hf S S Hf S S Hf S S Hf S S Hf S S Hf S S Hf S S Hf S S Hf S S Hf S S Hf S S Hf S S Hf S S Hf S S Hf S S Hf S S Hf S S Hf S S Hf S S Hf S S Hf S S Hf S S Hf S S Hf S S Hf S S Hf S S Hf S S Hf S", "substrate_atoms": 60, "positions_from_the_learned_potential_A": [[2.29, 1.32, 6.56], [0.01, 2.65, 7.41], [-2.28, 3.97, 8.39], [-0.01, 2.64, 10.24], [-2.29, 3.97, 11.18], [2.29, 1.32, 12.11], [-2.29, 3.97, 13.98], [2.29, 1.32, 14.91], [-0.0, 2.64, 15.85], [2.29, 1.32, 17.72], [0.0, 2.64, 18.61], [-2.28, 3.96, 19.6], [0.01, 2.62, 21.49], [-4.57, 7.92, 22.36], [2.29, 1.3, 23.43], [0.01, 5.29, 6.56], [-2.28, 6.61, 7.41], [0.01, 0.01, 8.39], [-2.3, 6.61, 10.24], [-4.58, 7.93, 11.18], [-0.0, 5.29, 12.11], [-4.58, 7.93, 13.98], [-0.0, 5.29, 14.91], [-2.29, 6.61, 15.85], [-0.0, 5.29, 17.72], [-2.29, 6.61, 18.61], [-4.58, 7.93, 19.61], [-2.3, 6.62, 21.49], [-2.28, 3.96, 22.33], [0.0, 5.3, 23.23], [6.87, 1.32, 6.56], [4.59, 2.65, 7.41], [2.3, 3.97, 8.39], [4.57, 2.64, 10.24], [2.29, 3.97, 11.18], [6.87, 1.32, 12.11], [2.29, 3.97, 13.98], [6.87, 1.32, 14.91], [4.58, 2.64, 15.85], [6.87, 1.32, 17.72], [4.58, 2.64, 18.6], [2.29, 3.96, 19.6], [4.58, 2.64, 21.49], [4.59, 0.01, 22.33], [6.89, 1.33, 23.44], [4.58, 5.29, 6.56], [2.3, 6.61, 7.41], [4.59, 0.01, 8.39], [2.28, 6.61, 10.24], [0.0, 7.93, 11.18], [4.58, 5.29, 12.11], [0.0, 7.93, 13.98], [4.58, 5.29, 14.91], [2.29, 6.61, 15.85], [4.58, 5.29, 17.72], [2.29, 6.61, 18.61], [4.59, 0.0, 19.6], [2.31, 6.62, 21.5], [2.3, 3.96, 22.33], [4.6, 5.26, 23.41], [0.87, 3.14, 47.2], [2.19, 4.65, 45.68], [2.83, 2.77, 44.18], [0.87, 3.15, 41.14], [2.18, 4.66, 39.62], [2.83, 2.77, 38.11], [0.87, 3.15, 34.99], [2.18, 4.66, 33.48], [2.83, 2.77, 31.96], [0.86, 3.14, 28.97], [2.17, 4.65, 27.5], [2.83, 2.78, 25.95], [6.76, 2.01, 47.2], [-1.09, 3.52, 45.68], [-0.44, 1.63, 44.18], [6.75, 2.01, 41.14], [-1.09, 3.52, 39.62], [-0.44, 1.63, 38.11], [6.75, 2.01, 34.99], [-1.09, 3.52, 33.48], [-0.44, 1.63, 31.96], [6.75, 2.01, 28.99], [-1.11, 3.52, 27.49], [-0.45, 1.64, 25.93], [-4.36, 7.67, 47.2], [1.53, 1.25, 45.68], [-2.4, 7.3, 44.18], [-4.37, 7.68, 41.14], [1.52, 1.26, 39.62], [-2.4, 7.3, 38.11], [-4.37, 7.68, 34.99], [1.52, 1.26, 33.48], [-2.4, 7.3, 31.96], [-4.37, 7.68, 28.97], [1.52, 1.25, 27.46], [-2.41, 7.3, 25.92], [3.49, 0.88, 47.2], [4.8, 2.39, 45.68], [5.45, 0.5, 44.18], [3.48, 0.88, 41.14], [4.79, 2.39, 39.62], [5.45, 0.5, 38.11], [3.48, 0.88, 34.99], [4.79, 2.39, 33.48], [5.45, 0.5, 31.96], [3.47, 0.88, 28.98], [4.79, 2.39, 27.49], [5.43, 0.5, 25.95], [1.53, 6.54, 47.2], [7.42, 0.12, 45.68], [3.49, 6.16, 44.18], [1.52, 6.55, 41.14], [7.41, 0.13, 39.62], [3.48, 6.17, 38.11], [1.52, 6.55, 34.99], [7.41, 0.13, 33.48], [3.48, 6.17, 31.96], [1.52, 6.55, 28.98], [7.41, 0.13, 27.47], [3.46, 6.17, 25.95], [4.14, 4.27, 47.2], [5.46, 5.79, 45.68], [6.1, 3.9, 44.18], [4.14, 4.28, 41.14], [5.45, 5.79, 39.62], [6.1, 3.9, 38.11], [4.14, 4.28, 34.99], [5.45, 5.79, 33.48], [6.1, 3.9, 31.96], [4.14, 4.29, 28.98], [5.44, 5.79, 27.46], [6.09, 3.9, 25.95], [-1.74, 5.41, 47.2], [-0.43, 6.92, 45.68], [0.22, 5.03, 44.18], [-1.75, 5.41, 41.14], [-0.44, 6.92, 39.62], [0.21, 5.03, 38.11], [-1.75, 5.41, 34.99], [-0.44, 6.92, 33.48], [0.21, 5.03, 31.96], [-1.76, 5.42, 28.97], [-0.45, 6.93, 27.48], [0.21, 5.03, 25.98]], "relaxed_positions_A": [[2.29, 1.32, 6.56], [0.01, 2.65, 7.41], [-2.28, 3.97, 8.39], [-0.01, 2.64, 10.24], [-2.29, 3.97, 11.18], [2.29, 1.32, 12.11], [-2.29, 3.97, 13.98], [2.29, 1.32, 14.91], [0.0, 2.64, 15.85], [2.29, 1.32, 17.72], [0.0, 2.64, 18.65], [-2.29, 3.96, 19.59], [0.01, 2.61, 21.47], [-4.57, 7.92, 22.41], [2.29, 1.3, 23.41], [0.01, 5.29, 6.56], [-2.28, 6.61, 7.41], [0.01, 0.01, 8.39], [-2.3, 6.61, 10.24], [-4.58, 7.93, 11.18], [0.0, 5.29, 12.11], [-4.58, 7.93, 13.98], [0.0, 5.29, 14.91], [-2.29, 6.61, 15.85], [0.0, 5.29, 17.72], [-2.29, 6.61, 18.65], [-4.58, 7.93, 19.59], [-2.3, 6.62, 21.47], [-2.29, 3.96, 22.38], [0.0, 5.29, 23.23], [6.87, 1.32, 6.56], [4.59, 2.65, 7.41], [2.3, 3.97, 8.39], [4.57, 2.64, 10.24], [2.29, 3.97, 11.18], [6.87, 1.32, 12.11], [2.29, 3.97, 13.98], [6.87, 1.32, 14.91], [4.58, 2.64, 15.85], [6.87, 1.32, 17.72], [4.58, 2.64, 18.64], [2.29, 3.96, 19.59], [4.58, 2.64, 21.46], [4.59, 0.01, 22.39], [6.89, 1.32, 23.42], [4.58, 5.29, 6.56], [2.3, 6.61, 7.41], [4.59, 0.01, 8.39], [2.28, 6.61, 10.24], [0.0, 7.93, 11.18], [4.58, 5.29, 12.11], [0.0, 7.93, 13.98], [4.58, 5.29, 14.91], [2.29, 6.61, 15.85], [4.58, 5.29, 17.72], [2.29, 6.61, 18.65], [4.58, 0.0, 19.59], [2.31, 6.62, 21.47], [2.3, 3.95, 22.39], [4.6, 5.27, 23.39], [0.86, 3.15, 47.2], [2.17, 4.66, 45.68], [2.82, 2.77, 44.18], [0.85, 3.15, 41.14], [2.16, 4.66, 39.62], [2.82, 2.77, 38.11], [0.85, 3.15, 34.99], [2.16, 4.66, 33.48], [2.82, 2.77, 31.96], [0.85, 3.15, 29.0], [2.17, 4.66, 27.52], [2.82, 2.8, 25.97], [6.75, 2.02, 47.2], [-1.1, 3.53, 45.68], [-0.45, 1.64, 44.18], [6.74, 2.02, 41.14], [-1.11, 3.53, 39.62], [-0.45, 1.64, 38.11], [6.74, 2.02, 34.99], [-1.11, 3.53, 33.48], [-0.45, 1.64, 31.96], [6.74, 2.02, 28.99], [-1.12, 3.53, 27.5], [-0.45, 1.65, 25.95], [-4.37, 7.68, 47.2], [1.52, 1.26, 45.68], [-2.41, 7.31, 44.18], [-4.38, 7.69, 41.14], [1.51, 1.27, 39.62], [-2.42, 7.31, 38.11], [-4.38, 7.69, 34.99], [1.51, 1.27, 33.48], [-2.42, 7.31, 31.96], [-4.38, 7.69, 28.98], [1.51, 1.27, 27.48], [-2.41, 7.31, 25.95], [3.48, 0.88, 47.2], [4.79, 2.39, 45.68], [5.44, 0.51, 44.18], [3.47, 0.89, 41.14], [4.78, 2.4, 39.62], [5.43, 0.51, 38.11], [3.47, 0.89, 34.99], [4.78, 2.4, 33.48], [5.43, 0.51, 31.96], [3.47, 0.9, 28.99], [4.78, 2.4, 27.48], [5.43, 0.51, 25.96], [1.51, 6.55, 47.2], [7.41, 0.13, 45.68], [3.47, 6.17, 44.18], [1.51, 6.55, 41.14], [7.4, 0.13, 39.62], [3.47, 6.17, 38.11], [1.51, 6.55, 34.99], [7.4, 0.13, 33.48], [3.47, 6.17, 31.96], [1.51, 6.56, 29.0], [7.4, 0.14, 27.49], [3.46, 6.18, 25.97], [4.13, 4.28, 47.2], [5.44, 5.79, 45.68], [6.09, 3.91, 44.18], [4.12, 4.29, 41.14], [5.43, 5.8, 39.62], [6.09, 3.91, 38.11], [4.12, 4.29, 34.99], [5.43, 5.8, 33.48], [6.09, 3.91, 31.96], [4.14, 4.29, 29.0], [5.44, 5.8, 27.47], [6.1, 3.91, 25.96], [-1.76, 5.41, 47.2], [-0.44, 6.93, 45.68], [0.2, 5.04, 44.18], [-1.76, 5.42, 41.14], [-0.45, 6.93, 39.62], [0.2, 5.04, 38.11], [-1.76, 5.42, 34.99], [-0.45, 6.93, 33.48], [0.2, 5.04, 31.96], [-1.77, 5.43, 28.99], [-0.45, 6.94, 27.5], [0.21, 5.04, 26.0]], "largest_force_eV_per_A": 0.013}, "notes_on_the_results": {"warnings": ["In the slab of HfS₂, the elements' potentials have shifted from the bulk's by amounts that differ by 0.47 eV, and their mean places its edges.", "The joined cell has next to no gap in r²SCAN, so the offsets depend on how the states there are filled."]}, "run_times": ["structure search with the learned potential PET-MAD and D3 (144 atoms): 135 s on 16 vCPUs (AMD EPYC).", "r²SCAN+rVV10 potentials and edges of a bulk crystal in our DFT code, 2 runs (3 atoms): 4 to 5 s each on 16 vCPUs (AMD EPYC).", "HSE06 band edges of a bulk crystal in our DFT code, 2 runs (3 atoms): 6 to 8 s each on 16 vCPUs (AMD EPYC).", "r²SCAN+rVV10 relaxation of a slab in our DFT code, 3 runs (60 to 144 atoms): 25 to 231 s each on 16 vCPUs (AMD EPYC, Intel Xeon).", "r²SCAN+rVV10 single point of a slab in our DFT code, 3 runs (60 to 144 atoms): 31 to 478 s each on 16 vCPUs (AMD EPYC)."]}